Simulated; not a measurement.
{"formula": "CaCu4Al", "space_group": "Cmmm", "property": "plasma frequency and Fermi velocity", "method": {"name": "r²SCAN", "program": "The DFT code and BoltzTraP2 26.3.1", "known_error": "In our tests on 28 metals, its plasma frequencies missed the measured ones by 13% in the median and were mostly too high, most of all in the magnets Fe and FeSn, at 1.7 and 2.6 times the measured."}, "notes": ["BoltzTraP2 interpolated the bands from 910 irreducible k-points. The sums over the Fermi surface are at 300 K, without spin–orbit coupling. The plasma frequency is Drude's, unscreened. All electrons are taken to have one mean free path λ, which isn't calculated. Correlations that make electrons heavier are left out."], "values": {"plasma_frequency_eV": 6.78, "rms_fermi_velocity_1e5_m_per_s": 7.7, "resistivity_times_mean_free_path_1e-16_ohm_m2": 9.09, "lowest_plasma_frequency_eV": 5.53, "highest_plasma_frequency_eV": 7.62, "resistivity_times_mean_free_path_along_best_axis_1e-16_ohm_m2": 7.35, "resistivity_times_mean_free_path_along_worst_axis_1e-16_ohm_m2": 13.6}, "structure": {"cell": {"a": 5.171, "b": 8.774, "c": 4.065}, "sites": [["Ca", "2a", 0, 0, 0], ["Cu", "4f", 0.25, 0.25, 0.5], ["Cu", "4i", 0, 0.3346, 0], ["Al", "2c", 0.5, 0, 0.5]], "relaxed_in": "r²SCAN", "starting_structure": "a guess, made by putting other elements into another crystal's structure, and relaxing or resizing it with learned potentials"}, "ground_state": {"method": "r²SCAN", "program": "dft", "energy_above_hull_meV_per_atom": 0, "magnetic_order": "none"}, "notes_on_the_results": {"notes": ["The plasma frequency is 7.62 eV along c, 7.01 along b and 5.53 along a, with a root mean square of 6.78. On their own k-mesh, these sums have 0.46 states per eV and atom at the Fermi level.", "The resistivity times λ is 7.35 × 10⁻¹⁶ Ω m² along c, 8.29 along b and 13.6 along a, with a harmonic mean of 9.09."]}, "run_times": {"this_property": ["r²SCAN single point with band energies, 3 runs (6 atoms, 504 k-points): from 16 s (bands at 150 k-points) to 27 s (bands at 320 k-points) on 4 vCPUs (AMD EPYC), summing to 67 s.", "r²SCAN single point with band energies, 2 runs (6 atoms, 504 k-points): 10 s (bands at 360 k-points) and 11 s (bands at 910 k-points) on 16 vCPUs (AMD EPYC).", "BoltzTraP2, band interpolation and Boltzmann transport, 3 runs (6 atoms): from 7 s (3 bands, 150 irreducible k-points) to 14 s (5 bands, 910 irreducible k-points) on 4 vCPUs (AMD EPYC), summing to 31 s.", "Together these used 12 vCPU-minutes."]}}